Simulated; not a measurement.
{"material": "R3m BaTiO₃(11-20) on Ia-3 La₂O₃(110)", "family": "junctions of semiconductors and insulators", "design": {"substrate": "La2O3 Ia-3", "film": "BaTiO3 R3m", "fit": 1}, "method": "One abrupt interface between two stoichiometric slabs in vacuum, at 0 K, with the film strained to the substrate. Indices are on the axes of each space group's standard setting. Each crystal was relaxed beforehand in r²SCAN+rVV10 in VASP. The learned potential PET-MAD ranked its faces and endings, and with D3 chose the arrangement, and but for magnetic metals and some other magnets set the film's thinning and inner displacements and each slab's far face, which DFT holds as they are. r²SCAN+rVV10 in our DFT code (PAW, 480 eV, dipole correction) relaxed up to 6 Å on each side of the interface, and the same atoms of each slab alone, for up to three pairs of endings. The values are those of the pair with the highest work of separation less the cost of its two cuts, which is the potential's less what the bare slabs gain in DFT. Band edges are those of the unstrained bulk crystals in HSE06, plus any spin–orbit shift from r²SCAN in VASP, lined up by the atoms' potentials in each slab's middle, and followed to the interface along any field there.", "check_against_measurements": {"summary": "The valence offsets were compared with published measurements on 103 pairs, whatever face was measured, and the conduction offsets on 40, many of them derived from measured gaps. They were 0.91 and 0.93 eV off (root mean square). Half of the valence offsets were within 0.38 eV, but 19 missed by over 1 eV, and the worst by 3.9 eV. Sorted afterwards, those with a face that is said to be made neutral by a partly filled plane, or with a warning of a field, did no better than predicting no change, and those with a gap of over 6 eV were about 1.2 eV off. The work and the dipole are unchecked. About a fifth of the library was added after this comparison: most of its magnets, ordered alloys and semimetals, every crystal of over 24 atoms, and those with Pr, Nd or a noble gas.", "properties": {"valence offset": {"bar": "missed, with a mean error in a change of 0.92 eV, against a bar of 0.35 and 1.76 for predicting no change", "least_change_taken_as_resolved": "0.95 eV"}, "conduction offset": {"bar": "missed, with a mean error in a change of 0.70 eV, against a bar of 0.35 and 1.42 for predicting no change", "least_change_taken_as_resolved": "0.95 eV"}}}, "warnings": ["Only those faces of La₂O₃ that have small cells were tried, so it may have one of lower energy.", "Nothing tests how far the two crystals would react in time, or whether this interface could be grown. Other faces, endings or oxygen contents can give very different values."], "caution": "Some of these results are doubtful; see the notes after them.", "substrate": {"formula": "La2O3", "space_group": "Ia-3", "lattice_lengths_A": [11.335, 11.335, 11.335], "face": "(110)", "cells_in_the_ending": 1, "outer_planes_before_relaxing": "La₃O₄, LaO₂ at 0.4 Å, LaO₃ at 2.0 Å, La₃O₃ at 2.4 Å", "on_the_relaxed_bare_face": "each element's outermost atom lies at a depth of 0.0 Å for La and 0.0 Å for O", "hse06_gap_eV": 4.91, "r2scan_rvv10_gap_without_spin_orbit_coupling_eV": 3.78, "spin_orbit_coupling_included": true, "bare_ionisation_energy_eV": 5.04, "bare_electron_affinity_eV": 0.13}, "film": {"formula": "BaTiO3", "space_group": "R3m", "lattice_lengths_A": [5.654, 5.654, 6.944], "face": "(11-20)", "cells_in_the_ending": 1, "outer_planes_before_relaxing": "O, BaTiO at 1.4 Å, O₂ at 2.8 Å (the cut goes through a plane of O₂, and leaves it partly filled, with O)", "on_the_relaxed_bare_face": "each element's outermost atom lies at a depth of 0.0 Å for O, 1.0 Å for Ba and 1.2 Å for Ti", "note": "The lattice lengths are the unstrained crystal's, and the bare levels the strained film's.", "hse06_gap_eV": 3.67, "r2scan_rvv10_gap_without_spin_orbit_coupling_eV": 2.6, "spin_orbit_coupling_included": true, "bare_ionisation_energy_eV": 7.06, "bare_electron_affinity_eV": 3.39}, "fit": "4 cells of BaTiO₃(11-20) on 1 of La₂O₃(110), with [1-100] along [1-1-1], in 90.8 Å² and 240 atoms; the film is strained by +0.2% and +0.0% in the plane and +0.5% along its normal", "values": {"valence_offset_eV": -0.34, "conduction_offset_eV": -1.58, "work_of_separation_J_per_m2": 1.91, "shortest_distance_across_A": 1.9, "interface_dipole_eV": 1.68, "alignment": "staggered (type II), with the lower conduction edge in BaTiO₃ and the higher valence edge in La₂O₃"}, "standard_errors": {}, "definitions": {"valence_offset_eV": "The film's valence edge less the substrate's.", "conduction_offset_eV": "The film's conduction edge less the substrate's.", "work_of_separation_J_per_m2": "The energy to part the interface into two relaxed slabs, with the film still strained.", "shortest_distance_across_A": "The shortest distance between an atom of the substrate and one of the film.", "interface_dipole_eV": "How far joining raises the film's levels against the substrate's, from where a common vacuum level puts them."}, "search": ["the learned potential PET-MAD, with D3's dispersion, relaxed 64 placings of 2 pairs of endings, and has a work of separation of 1.98 J/m² for this one", "La₂O₃ ends, before relaxing and in one cell of its face, in La₃O₄, LaO₂ at 0.4 Å, LaO₃ at 2.0 Å, La₃O₃ at 2.4 Å", "BaTiO₃ ends, before relaxing and in one cell of its face, in O, BaTiO at 1.4 Å, O₂ at 2.8 Å (the cut goes through a plane of O₂, and leaves it partly filled, with O)"], "other_endings": ["in the same DFT with La₂O₃ ending in LaO₃, La₃O₃ at 0.4 Å, La₃O₄ at 2.2 Å, LaO₂ at 2.5 Å, which ranks 0.35 J/m² behind: valence offset −0.53 eV, conduction offset −1.77 eV, dipole +1.36 eV and work of separation 1.56 J/m², with a bare ionisation energy of 5.17 eV for La₂O₃ and Ti–O nearest across (its joined cell's furthest atom, of O, moved 2.51 Å; less sure, for a rearranged joined cell)"], "bonding": "shortest distance across 1.90 Å (Ti–O, the film's atom first); contacts within 1.17 times their covalent radii and 0.7 Å of both atoms' shortest: Ti–O 4.4 per nm² at 1.90–2.16 Å, O–La 15.4 per nm² at 2.46–3.14 Å", "structure": {"cell_A": [[9.816, 0.0, 0.0], [-3.272, 9.255, 0.0], [0.0, 0.0, 51.84]], "symbols": "O La O O La La O O La O La O O O La La O O O La O La O O La La O O La O La O O O La La O O O La O La O O La La O O La O La O O O La La O O O La O La O O La La O O La O La O O O La La O O O La O La O O La La O O La O La O O O La La O O O La O Ba Ti O O O Ba Ti O O O Ba Ti O O O Ba Ti O O O Ba Ti O O O Ba Ti O O O Ba Ti O O O Ba Ti O O O Ba Ti O O O Ba Ti O O O Ba Ti O O O Ba Ti O O O Ba Ti O O O Ba Ti O O O Ba Ti O O O Ba Ti O O O Ba Ti O O O Ba Ti O O O Ba Ti O O O Ba Ti O O O Ba Ti O O O Ba Ti O O O Ba Ti O O O Ba Ti O O O Ba Ti O O O Ba Ti O O O Ba Ti O O O Ba Ti O O", "substrate_atoms": 100, "positions_from_the_learned_potential_A": [[0.89, 4.56, 6.69], [4.71, 0.27, 6.75], [4.1, 2.51, 6.76], [7.11, 6.4, 6.89], [1.66, 2.4, 6.98], [4.95, 6.99, 6.95], [2.65, 7.5, 6.97], [-0.66, 2.12, 7.23], [-1.37, 4.48, 7.14], [2.57, 0.05, 7.3], [1.82, 5.77, 8.47], [5.63, 8.33, 8.63], [5.63, 0.94, 8.72], [4.32, 5.66, 8.67], [4.75, 3.27, 8.85], [-1.8, 7.83, 8.76], [7.13, 3.61, 8.95], [2.26, 3.37, 9.0], [-0.55, 5.78, 8.95], [8.03, 1.32, 9.07], [-0.79, 9.17, 10.55], [4.72, 7.08, 10.65], [2.24, 6.9, 10.61], [-0.53, 2.46, 10.77], [-1.62, 4.64, 10.85], [4.9, 0.01, 10.85], [7.09, 6.81, 10.9], [4.31, 2.36, 11.06], [1.83, 2.19, 11.06], [7.34, 0.05, 11.14], [-1.45, 7.97, 12.6], [7.1, 3.46, 12.67], [4.31, 5.95, 12.69], [-0.55, 5.64, 12.76], [1.82, 6.05, 12.83], [8.37, 1.42, 12.83], [2.23, 3.67, 12.9], [0.9, 8.36, 12.97], [0.9, 0.9, 12.99], [4.72, 3.6, 13.06], [4.17, 9.25, 14.54], [7.99, 4.76, 14.61], [-2.49, 7.17, 14.62], [4.06, 2.02, 14.75], [4.91, 6.94, 14.84], [1.64, 2.31, 14.84], [-0.78, 2.61, 14.93], [2.49, 6.72, 15.05], [1.82, 9.12, 15.06], [5.65, 4.64, 15.14], [8.37, 1.02, 16.61], [2.38, 3.73, 16.68], [-0.9, 5.52, 16.7], [1.04, 0.95, 16.77], [-1.82, 7.83, 16.84], [4.72, 3.21, 16.84], [0.55, 8.24, 16.91], [5.5, 7.94, 16.98], [5.99, 1.17, 17.0], [1.45, 5.92, 17.07], [5.76, 4.56, 18.54], [1.45, 2.45, 18.61], [8.77, 2.27, 18.63], [2.72, 7.07, 18.75], [4.91, 0.0, 18.84], [-1.64, 4.63, 18.84], [3.82, 2.18, 18.93], [-2.23, 6.98, 19.05], [5.09, 6.81, 19.07], [0.78, 4.7, 19.14], [5.19, 3.36, 20.73], [0.63, 8.04, 20.7], [1.01, 1.37, 20.76], [6.03, 1.0, 20.53], [8.33, 1.43, 20.9], [1.84, 5.98, 20.83], [5.54, 8.25, 21.06], [7.6, 3.74, 20.95], [4.16, 5.55, 20.94], [-1.77, 8.3, 20.98], [0.87, 4.65, 22.65], [4.85, 0.09, 22.5], [3.86, 2.45, 22.44], [-2.24, 6.72, 22.68], [1.63, 2.25, 23.03], [5.06, 6.7, 22.86], [2.7, 7.24, 23.0], [-0.66, 2.17, 23.11], [8.18, 4.38, 23.17], [2.5, 0.04, 23.06], [1.68, 5.73, 24.51], [5.79, 7.91, 25.33], [5.75, 0.93, 25.72], [5.84, 4.59, 23.14], [4.96, 3.03, 24.45], [-1.61, 7.85, 24.59], [6.49, 1.59, 23.1], [2.49, 3.32, 25.38], [-0.75, 5.58, 25.36], [8.01, 0.85, 24.57], [7.35, 3.2, 45.15], [6.51, 5.52, 44.12], [6.62, 2.25, 43.9], [4.82, 3.07, 43.98], [7.3, 3.14, 42.48], [5.63, 0.75, 42.64], [4.86, 3.22, 41.12], [1.6, 9.12, 41.18], [6.53, 5.46, 41.17], [5.67, 0.82, 39.76], [7.3, 3.13, 39.72], [6.51, 5.56, 38.32], [6.52, 2.19, 38.32], [4.9, 3.13, 38.32], [7.31, 3.13, 36.92], [5.67, 0.82, 36.88], [4.88, 3.25, 35.48], [1.61, 9.13, 35.48], [6.54, 5.45, 35.48], [5.67, 0.82, 34.08], [7.3, 3.13, 34.04], [6.51, 5.56, 32.63], [6.52, 2.19, 32.63], [4.9, 3.13, 32.64], [7.32, 3.16, 31.24], [5.68, 0.83, 31.2], [4.87, 3.25, 29.81], [1.6, 9.11, 29.83], [6.54, 5.47, 29.77], [5.69, 0.86, 28.45], [7.34, 3.18, 28.41], [6.5, 5.54, 26.91], [6.52, 2.08, 27.04], [4.87, 3.2, 26.98], [7.31, 3.07, 25.58], [4.08, 5.52, 45.15], [3.23, 7.84, 44.12], [3.34, 4.56, 43.9], [1.55, 5.38, 43.98], [4.03, 5.45, 42.48], [2.35, 3.07, 42.64], [1.59, 5.54, 41.12], [1.6, 2.18, 41.18], [3.26, 7.77, 41.17], [2.4, 3.13, 39.76], [4.03, 5.45, 39.72], [3.24, 7.87, 38.32], [3.25, 4.5, 38.32], [1.63, 5.45, 38.32], [4.03, 5.45, 36.92], [2.4, 3.13, 36.88], [1.61, 5.56, 35.48], [1.61, 2.19, 35.48], [3.27, 7.76, 35.48], [2.4, 3.13, 34.08], [4.03, 5.45, 34.04], [3.24, 7.87, 32.63], [3.25, 4.5, 32.63], [1.63, 5.45, 32.64], [4.05, 5.47, 31.24], [2.41, 3.15, 31.17], [1.61, 5.54, 29.82], [1.59, 2.17, 29.78], [3.27, 7.78, 29.77], [2.39, 3.12, 28.36], [4.04, 5.46, 28.36], [3.25, 7.85, 26.98], [3.29, 4.41, 26.93], [1.59, 5.49, 26.99], [3.98, 5.45, 25.56], [0.8, 0.89, 45.15], [-0.04, 3.21, 44.12], [-3.2, 9.19, 43.9], [8.09, 0.75, 43.98], [0.76, 0.82, 42.48], [5.63, 7.69, 42.64], [8.13, 0.91, 41.12], [4.87, 6.81, 41.18], [-0.01, 3.14, 41.17], [5.67, 7.76, 39.76], [0.76, 0.82, 39.72], [-0.03, 3.25, 38.32], [6.52, 9.13, 38.32], [8.18, 0.82, 38.32], [0.76, 0.82, 36.92], [5.67, 7.76, 36.88], [8.15, 0.93, 35.48], [4.89, 6.81, 35.48], [-0.0, 3.13, 35.48], [5.67, 7.76, 34.08], [0.76, 0.82, 34.04], [-0.03, 3.25, 32.63], [6.52, 9.13, 32.63], [8.18, 0.82, 32.64], [0.78, 0.84, 31.24], [5.68, 7.77, 31.16], [8.16, 0.93, 29.83], [4.87, 6.78, 29.78], [0.0, 3.15, 29.77], [5.66, 7.75, 28.35], [0.78, 0.82, 28.39], [-0.02, 3.24, 26.9], [6.56, 9.06, 27.01], [8.17, 0.85, 27.02], [0.75, 0.8, 25.61], [0.8, 7.83, 45.15], [3.23, 0.9, 44.12], [0.07, 6.87, 43.9], [-1.73, 7.7, 43.98], [0.76, 7.76, 42.48], [-0.92, 5.38, 42.64], [-1.68, 7.85, 41.12], [8.14, 4.49, 41.18], [3.26, 0.83, 41.17], [-0.87, 5.45, 39.76], [0.76, 7.76, 39.72], [3.24, 0.93, 38.32], [-0.02, 6.81, 38.32], [-1.64, 7.76, 38.32], [0.76, 7.76, 36.92], [-0.88, 5.45, 36.88], [-1.67, 7.87, 35.48], [8.16, 4.5, 35.48], [3.27, 0.82, 35.48], [-0.87, 5.45, 34.08], [0.76, 7.76, 34.04], [3.24, 0.93, 32.63], [-0.02, 6.81, 32.63], [-1.64, 7.76, 32.64], [0.78, 7.78, 31.24], [-0.86, 5.46, 31.16], [-1.67, 7.86, 29.83], [8.12, 4.46, 29.79], [3.27, 0.83, 29.78], [-0.87, 5.45, 28.35], [0.78, 7.78, 28.38], [3.26, 0.91, 26.96], [0.01, 6.71, 27.06], [-1.68, 7.78, 27.04], [0.7, 7.73, 25.62]], "relaxed_positions_A": [[0.89, 4.56, 6.69], [4.71, 0.27, 6.75], [4.1, 2.51, 6.76], [7.11, 6.4, 6.89], [1.66, 2.4, 6.98], [4.95, 6.99, 6.95], [2.65, 7.5, 6.97], [-0.66, 2.12, 7.23], [-1.37, 4.48, 7.14], [2.57, 0.05, 7.3], [1.82, 5.77, 8.47], [5.63, 8.33, 8.63], [5.63, 0.94, 8.72], [4.32, 5.66, 8.67], [4.75, 3.27, 8.85], [-1.8, 7.83, 8.76], [7.13, 3.61, 8.95], [2.26, 3.37, 9.0], [-0.55, 5.78, 8.95], [8.03, 1.32, 9.07], [-0.79, 9.17, 10.55], [4.72, 7.08, 10.65], [2.24, 6.9, 10.61], [-0.53, 2.46, 10.77], [-1.62, 4.64, 10.85], [4.9, 0.01, 10.85], [7.09, 6.81, 10.9], [4.31, 2.36, 11.06], [1.83, 2.19, 11.06], [7.34, 0.05, 11.14], [-1.45, 7.97, 12.6], [7.1, 3.46, 12.67], [4.31, 5.95, 12.69], [-0.55, 5.64, 12.76], [1.82, 6.05, 12.83], [8.37, 1.42, 12.83], [2.23, 3.67, 12.9], [0.9, 8.36, 12.97], [0.9, 0.9, 12.99], [4.72, 3.6, 13.06], [4.17, 9.25, 14.54], [7.99, 4.76, 14.61], [-2.49, 7.17, 14.62], [4.06, 2.02, 14.75], [4.91, 6.94, 14.84], [1.64, 2.31, 14.84], [-0.78, 2.61, 14.93], [2.49, 6.72, 15.05], [1.82, 9.12, 15.06], [5.65, 4.64, 15.14], [8.37, 1.02, 16.61], [2.38, 3.73, 16.68], [-0.9, 5.52, 16.7], [1.04, 0.95, 16.77], [-1.82, 7.83, 16.84], [4.72, 3.21, 16.84], [0.55, 8.24, 16.91], [5.5, 7.94, 16.98], [5.99, 1.17, 17.0], [1.45, 5.92, 17.07], [5.76, 4.56, 18.54], [1.45, 2.45, 18.61], [8.77, 2.27, 18.63], [2.72, 7.07, 18.75], [4.91, 0.0, 18.84], [-1.64, 4.63, 18.84], [3.82, 2.18, 18.93], [-2.23, 6.98, 19.05], [5.09, 6.81, 19.07], [0.78, 4.7, 19.14], [5.17, 3.35, 20.72], [0.63, 8.03, 20.73], [1.02, 1.35, 20.78], [6.03, 0.99, 20.56], [8.33, 1.43, 20.89], [1.83, 5.98, 20.82], [5.55, 8.25, 21.08], [7.59, 3.74, 20.97], [4.15, 5.56, 20.96], [-1.77, 8.28, 20.99], [0.87, 4.67, 22.7], [4.85, 0.09, 22.51], [3.86, 2.46, 22.48], [-2.23, 6.73, 22.73], [1.63, 2.25, 23.01], [5.06, 6.7, 22.86], [2.7, 7.27, 23.06], [-0.66, 2.15, 23.13], [8.17, 4.37, 23.17], [2.5, 0.03, 23.08], [1.69, 5.74, 24.55], [5.79, 7.92, 25.38], [5.74, 0.94, 25.78], [5.84, 4.61, 23.21], [4.95, 3.03, 24.48], [-1.61, 7.86, 24.63], [6.48, 1.61, 23.14], [2.49, 3.34, 25.44], [-0.75, 5.6, 25.43], [8.0, 0.85, 24.59], [7.33, 3.19, 45.18], [6.49, 5.51, 44.15], [6.6, 2.23, 43.93], [4.81, 3.05, 44.01], [7.29, 3.12, 42.52], [5.61, 0.74, 42.67], [4.85, 3.21, 41.15], [1.59, 9.11, 41.21], [6.52, 5.44, 41.21], [5.66, 0.8, 39.79], [7.29, 3.12, 39.75], [6.5, 5.54, 38.35], [6.51, 2.17, 38.35], [4.89, 3.12, 38.35], [7.29, 3.12, 36.95], [5.65, 0.81, 36.91], [4.87, 3.23, 35.51], [1.6, 9.11, 35.51], [6.53, 5.43, 35.51], [5.66, 0.8, 34.11], [7.29, 3.12, 34.07], [6.5, 5.54, 32.67], [6.51, 2.17, 32.67], [4.89, 3.12, 32.67], [7.31, 3.15, 31.28], [5.67, 0.82, 31.25], [4.86, 3.24, 29.85], [1.59, 9.1, 29.86], [6.53, 5.47, 29.81], [5.69, 0.86, 28.51], [7.34, 3.18, 28.46], [6.49, 5.54, 26.93], [6.52, 2.09, 27.07], [4.88, 3.2, 27.03], [7.31, 3.07, 25.63], [4.06, 5.5, 45.18], [3.22, 7.82, 44.15], [3.33, 4.54, 43.93], [1.53, 5.37, 44.01], [4.02, 5.43, 42.52], [2.34, 3.05, 42.67], [1.58, 5.52, 41.15], [1.59, 2.16, 41.21], [3.25, 7.76, 41.21], [2.39, 3.12, 39.79], [4.02, 5.43, 39.75], [3.23, 7.86, 38.35], [3.24, 4.49, 38.35], [1.62, 5.43, 38.35], [4.02, 5.43, 36.95], [2.38, 3.12, 36.91], [1.59, 5.54, 35.51], [1.6, 2.17, 35.51], [3.25, 7.75, 35.51], [2.39, 3.12, 34.11], [4.02, 5.43, 34.07], [3.23, 7.86, 32.67], [3.24, 4.49, 32.67], [1.62, 5.43, 32.67], [4.04, 5.46, 31.28], [2.41, 3.14, 31.21], [1.61, 5.53, 29.85], [1.59, 2.16, 29.82], [3.26, 7.77, 29.82], [2.39, 3.12, 28.4], [4.04, 5.47, 28.41], [3.24, 7.85, 27.02], [3.28, 4.4, 26.96], [1.59, 5.49, 27.04], [3.98, 5.46, 25.61], [0.79, 0.87, 45.18], [-0.05, 3.19, 44.15], [-3.21, 9.17, 43.93], [8.08, 0.74, 44.01], [0.74, 0.81, 42.52], [5.61, 7.68, 42.67], [8.12, 0.89, 41.15], [4.86, 6.79, 41.21], [-0.02, 3.13, 41.21], [5.66, 7.75, 39.79], [0.75, 0.81, 39.75], [-0.04, 3.23, 38.35], [6.51, 9.11, 38.35], [8.16, 0.8, 38.35], [0.75, 0.8, 36.95], [5.65, 7.75, 36.91], [8.14, 0.92, 35.51], [4.87, 6.8, 35.51], [-0.02, 3.12, 35.51], [5.66, 7.75, 34.11], [0.75, 0.81, 34.07], [-0.04, 3.23, 32.67], [6.51, 9.11, 32.67], [8.16, 0.8, 32.67], [0.77, 0.83, 31.29], [5.67, 7.76, 31.21], [8.15, 0.92, 29.87], [4.86, 6.77, 29.81], [-0.0, 3.14, 29.81], [5.65, 7.75, 28.4], [0.78, 0.83, 28.44], [-0.02, 3.24, 26.94], [6.55, 9.06, 27.04], [8.16, 0.85, 27.07], [0.75, 0.8, 25.66], [0.79, 7.81, 45.18], [3.22, 0.88, 44.15], [0.06, 6.86, 43.93], [-1.74, 7.68, 44.01], [0.74, 7.75, 42.52], [-0.93, 5.36, 42.67], [-1.7, 7.83, 41.15], [8.13, 4.48, 41.21], [3.25, 0.82, 41.21], [-0.89, 5.43, 39.79], [0.75, 7.75, 39.75], [3.23, 0.92, 38.35], [-0.04, 6.8, 38.35], [-1.65, 7.75, 38.35], [0.75, 7.75, 36.95], [-0.89, 5.43, 36.91], [-1.68, 7.86, 35.51], [8.14, 4.49, 35.51], [3.25, 0.8, 35.51], [-0.89, 5.43, 34.11], [0.75, 7.75, 34.07], [3.23, 0.92, 32.67], [-0.04, 6.8, 32.67], [-1.65, 7.75, 32.67], [0.77, 7.77, 31.28], [-0.86, 5.45, 31.21], [-1.68, 7.85, 29.86], [8.12, 4.46, 29.81], [3.26, 0.83, 29.82], [-0.87, 5.45, 28.4], [0.78, 7.79, 28.43], [3.25, 0.91, 27.0], [0.0, 6.71, 27.08], [-1.69, 7.78, 27.08], [0.7, 7.75, 25.67]], "largest_force_eV_per_A": 0.062}, "notes_on_the_results": {"warnings": ["In the slab of BaTiO₃, the elements' potentials have shifted from the bulk's by amounts that differ by 0.25 eV, and their mean places its edges.", "BaTiO₃'s bare levels, and so the dipole, are those of its partly filled plane, and may be far from a real surface's. So may the line-up, where the crystals hardly bond.", "The joined cell has rearranged, moving an atom of O in La₂O₃ by 2.7 Å, and another search could end elsewhere."]}, "run_times": ["structure search with the learned potential PET-MAD and D3 (240 atoms): 1,124 s on 16 vCPUs (AMD EPYC).", "r²SCAN+rVV10 potentials and edges of a bulk crystal in our DFT code, 2 runs (5 to 40 atoms): 8 to 14 s each on 16 vCPUs (AMD EPYC, Intel Xeon).", "HSE06 band edges of a bulk crystal in our DFT code (40 atoms): 18 s on 60 vCPUs (AMD EPYC).", "HSE06 band edges of a bulk crystal in our DFT code (5 atoms): 6 s on 16 vCPUs (AMD EPYC).", "r²SCAN+rVV10 relaxation of a slab in our DFT code, 5 runs (100 to 240 atoms): 124 to 1,460 s each on 16 vCPUs (AMD EPYC, Intel Xeon).", "r²SCAN+rVV10 single point of a slab in our DFT code, 5 runs (100 to 240 atoms): 51 to 236 s each on 16 vCPUs (AMD EPYC, Intel Xeon)."]}